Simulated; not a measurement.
{"series": "Local modes of N_O–H_i in monoclinic ZrO₂, by charge", "what_changes": "the charge", "about": "These values are gathered from the members' own records, and the series may have further members that aren't given here. A pair of members is compared in the methods that have both. The methods disagree on it if two put it in opposite orders, each by more than any stated margin, and it's otherwise too close to tell if one is within that margin. Signs are counted likewise. A percentage is null where the mean size is within the margin. Agreement between methods doesn't show that they're right.", "quantities": [{"quantity": "the harmonic wavenumber of the highest local vibrational mode of the defect's light atoms and their neighbours, in cm⁻¹", "methods_and_checks": ["Plane-wave PAW DFT in VASP, by finite displacements, in cells of 64 to 224 sites. Each method relaxes the defect itself, on one fixed lattice. A mode counts as local only outside the host's phonon bands, so a defect with none may still vibrate faster than one whose mode lies in a gap between them. Another method's value is for the mode that is highest in r²SCAN, though it may not be that method's own highest. It's r²SCAN's value times their ratio, which may be from a smaller cell or fewer k-points. A small v is a vacancy. For modes of H, r²SCAN passed a check against 43 measured lines, mostly stretches, in Si, Ge, III–V and II–VI compounds and oxides. Taking the anharmonic fundamental where one is given, it was 3.3% off on average and 12% at worst, and its changes between defects in one host were 15% off, with the right sign in all 61 that were over 3%. Ten of those stretches have only a harmonic value, which was 5% too high on average. With the same anharmonic shifts, HSE06 was about 4% off (mostly too high), PBEsol 6% (mostly too low) and RPBE 3%."], "members": [{"member": "0", "note": "In r²SCAN it lies 320% above the host's phonon bands. The light atom with the largest share is H (94%), which is nearest to N at 1.02 Å and Zr at 2.39 Å.", "r²SCAN": 3383.0, "HSE06": 3412.0, "PBEsol": 3240.0, "RPBE": 3338.0}, {"member": "+2", "note": "In r²SCAN it lies 321% above the host's phonon bands. The light atom with the largest share is H (93%), which is nearest to N at 1.02 Å.", "r²SCAN": 3391.0, "HSE06": 3440.0, "PBEsol": 3230.0, "RPBE": 3331.0}], "agreement": {"margin": 10.0, "all methods": {"on_each_member's_sign": {"agree": 2, "disagree": 0}, "on_each_pair's_order": {"agree": 0, "disagree": 0, "too_close_to_tell": 1}}, "HSE06 against r²SCAN": {"on_each_member's_sign": {"agree": 2, "disagree": 0}, "on_each_pair's_order": {"agree": 0, "disagree": 0, "too_close_to_tell": 1}, "mean_difference": 39.0, "mean_absolute_difference_as_percent_of_the_mean_size": 1.2, "mean_absolute_difference_in_changes_between_members_as_percent_of_their_mean_size": null}, "PBEsol against r²SCAN": {"on_each_member's_sign": {"agree": 2, "disagree": 0}, "on_each_pair's_order": {"agree": 0, "disagree": 0, "too_close_to_tell": 1}, "mean_difference": -152.0, "mean_absolute_difference_as_percent_of_the_mean_size": 4.5, "mean_absolute_difference_in_changes_between_members_as_percent_of_their_mean_size": null}, "RPBE against r²SCAN": {"on_each_member's_sign": {"agree": 2, "disagree": 0}, "on_each_pair's_order": {"agree": 0, "disagree": 0, "too_close_to_tell": 1}, "mean_difference": -52.5, "mean_absolute_difference_as_percent_of_the_mean_size": 1.6, "mean_absolute_difference_in_changes_between_members_as_percent_of_their_mean_size": null}}}]}